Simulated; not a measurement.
{"what": "One Ar atom of 50 eV hits chlorinated monoclinic HfO₂(-111), with 2.3 terminal Cl and 6.9 bridging Cl per nm², along the normal, as an ion from a plasma would", "aimed_at": "point 2 of an evenly scattered sequence", "series": "Other records change one of the energy, the projectile, the angle, the aim and the surface.", "method": "Born–Oppenheimer dynamics on r²SCAN forces from plane-wave PAW DFT in VASP, at a cutoff of 400 eV, with the PAW files Cl_h, Hf_sv_GW, O_GW_new and Ar_GW, the Γ point, Gaussian smearing of 0.08 eV and no dipole correction. Our script moved the atoms by velocity Verlet, with a varying time step. The slab was relaxed in r²SCAN, to forces of 0.04 eV/Å, and starts at rest, with no thermal or zero-point motion. The Ar arrives as a neutral atom with 50 eV far from the surface, and stands for an ion that has been neutralised on its way in. The atoms at the slab's back are on weak springs, with friction and a mass of at least 16 daltons, so that they take up the shock as a deep solid would. Atoms over 6.5 Å to the side of the first contact have a weaker friction, which takes up what would have spread sideways, unless the projectile has touched them or they're off their sites. Spin-polarised states are tried as atoms come loose. They're also tried every 70 steps while a bond is broken. If a trial's state is lower, and the atom or group that gains the moment is loose, that gets the difference back as motion, having been pulled back by too high a state. Otherwise the difference is lost. Whatever comes clear of the slab is taken out of the cell, and its energy is corrected for the rest of its way by calculating it and the slab apart. The run ends 60 fs after the last atom had 1 eV or was on its way out, or at a limit of time or steps. It goes on for up to 510 fs after the hardest collision while a halogen, or a projectile heavier than He, is driven in and most of the energy is potential, since it may then rebound. If a bond has changed, an atom other than H is over 2 Å from its place, or the slab has gained or lost an atom, it's then relaxed with its back held, which is a sudden quench.", "surface": "The slab was cut from the bulk crystal, with 3 trilayers, of which the lowest is held. Some of the top layer's O were each exchanged for two Cl, at places that were sought with the learned potential PET-MAD and ranked in r²SCAN+rVV10. Its back has the same ending, which is held too. Its Cl are crowded, as close as about 3 Å, so taking one off also releases strain. For this impact it was repeated sideways, to 2 times the area. The cell is Hf₇₂Cl₄₈O₁₂₀, over 262 Å², and 11.3 Å thick. Here only 84 atoms count as its back, and the rest are free.", "known_errors": "This is one trajectory, and no yield or mean. The first collision changes smoothly with the aim and the energy, but what leaves and what damage stays can change wholly with a shift of a few tenths of an Å, as a real surface's vibrations would bring. The surface is undamaged, where one under a plasma is soon disordered. The electrons stay in their ground state, so an ion's neutralisation energy and any heating of the electrons are left out. Along the part of its path that lies no more than 1 Å outside the slab, Lindhard and Scharff's formula puts the projectile's loss to them at 2.0 eV (4% of its energy), which is only a rough guide for so slow an atom, and ignores the slab's gap, which should lessen it. The usual cells' sizes and frictions were tested with the learned potential NEP89 and a ZBL repulsion, on 780 impacts of Ar at 25 to 75 eV on 13 surfaces, against cells of about 800 to 1,500 atoms, which for the amorphous ones were wider but no deeper. The projectile's fate was the same in 97%, and the energy that it kept differed by a mean 0.4% of the impact's. Where either cell lost an atom off its top, both lost as many in about 70%. The counts of broken bonds differed by 28% of their mean. This sort of impact hasn't been checked against measurements.", "depths": "Depths count down from the host's top, which is the highest atom of its own elements in the slab at rest, outside any loose molecule, and are negative above that. Bonds are judged by distance.", "first_atoms_near_the_line_of_flight_in_r²SCAN": [{"atom": "Cl", "depth_Å": -1.11, "off_the_line_by_Å": 0.48, "bonded_to": "3 Hf", "its_shortest_bond_Å": 2.5, "Bader_charge_e": -0.65}, {"atom": "Hf", "depth_Å": 0.59, "off_the_line_by_Å": 1.72, "bonded_to": "2 Cl and 5 O", "its_shortest_bond_Å": 2.04, "Bader_charge_e": 2.56}, {"atom": "O", "depth_Å": 2.64, "off_the_line_by_Å": 1.23, "bonded_to": "4 Hf", "its_shortest_bond_Å": 2.12, "Bader_charge_e": -1.35}, {"atom": "Hf", "depth_Å": 3.89, "off_the_line_by_Å": 1.26, "bonded_to": "7 O", "its_shortest_bond_Å": 2.03, "Bader_charge_e": 2.64}], "the_trajectory_in_r²SCAN": {"fs": 385, "steps": 173, "the_projectile's_greatest_depth_Å": -0.88, "its_closest_approaches_Å": {"Cl": 1.41, "Hf": 2.53, "O": 2.24}, "what_came_clear": [{"what": "Ar", "through": "the top", "clear_after_fs": 207, "kinetic_energy_far_away_eV": 3.01, "degrees_from_the_normal": 9, "turned_by_degrees": 171, "cost_of_the_rest_of_its_way_when_taken_out_eV": 0.02}], "greatest_kinetic_energy_of_one_of_the_slab's_atoms_eV": {"O": {"in_the_trajectory": 3.96, "from_a_head-on_collision_of_two_free_atoms": 40.84}, "Hf": {"in_the_trajectory": 6.75, "from_a_head-on_collision_of_two_free_atoms": 29.89}, "Cl": {"in_the_trajectory": 32.55, "from_a_head-on_collision_of_two_free_atoms": 49.82}}, "where_the_energy_is_at_the_end_eV": {"the_motion_of_all_that_left": 3.01, "the_motion_of_all_that_stayed": 13.55, "potential_energy": 17.79, "taken_up_by_friction": 16.08, "lost_by_the_total's_error": -0.44}, "some_steps": {"columns": ["fs", "the projectile's depth, Å", "its kinetic energy, eV", "its nearest atom, Å", "the slab's kinetic energy, eV", "the potential energy, eV"], "rows": [[0.8, -4.77, 50.03, "Cl 3.69", 0.0, -0.03], [5.0, -4.12, 49.95, "Cl 3.05", 0.0, 0.05], [9.2, -3.47, 48.92, "Cl 2.41", 0.01, 1.06], [13.5, -2.82, 42.34, "Cl 1.81", 0.35, 7.28], [18.6, -2.2, 20.17, "Cl 1.41", 7.88, 22.08], [27.7, -1.71, 6.96, "Cl 2.20", 32.85, 10.12], [39.7, -1.42, 5.33, "Cl 2.39", 31.62, 12.99], [92.7, -1.04, 0.89, "O 2.28", 16.53, 31.46], [131.1, -2.22, 2.58, "Cl 2.92", 15.1, 28.52], [165.2, -3.45, 2.91, "Cl 3.02", 17.87, 23.8], [201.2, -4.8, 3.03, "Cl 3.93", 15.54, 24.2], [241.3, null, null, null, 15.95, 21.62], [366.5, null, null, null, 12.93, 19.13]]}}, "the_hardest_collision": {"about": "The step with the greatest force on the projectile, before anything had left. Its potential energy counts from the slab at rest and the projectile far away, and is a single point in each method on r²SCAN's structures.", "fs": 18.6, "depth_Å": -2.2, "nearest_atom": "Cl", "distance_Å": 1.41, "r²SCAN_force_eV_per_Å": 59.3, "the_projectile's_kinetic_energy_eV": 20.17, "potential_energy_eV": {"r²SCAN": 22.08, "r²SCAN+rVV10": 21.88, "PBEsol": 20.98, "RPBE": 22.39}, "the_methods'_spread": "1.41 eV, which is 3% of the impact's energy"}, "afterwards": {"about": "The slab was relaxed in r²SCAN to forces of 0.07 eV/Å, which can leave a few tenths of an eV of strain. The lasting energy is that of this slab, and of each atom or group that was taken out, relaxed and at rest, over the untouched slab's and the free projectile's. The other methods' are single points on r²SCAN's structures.", "lasting_energy_eV (negative is downhill)": {"r²SCAN": 2.12, "r²SCAN+rVV10": 2.28, "PBEsol": 2.07, "RPBE": 1.14}, "methods_on_its_sign": "they agree", "starting_places_with_no_like_atom_within_1_Å": "1 Hf and 3 Cl", "the_furthest_moves_of_over_1_Å": ["Cl from -2.49 2.56 2.14 to -0.90 1.15 1.98", "Cl from -0.30 0.37 1.11 to -0.86 -0.26 -0.78", "Cl from -3.96 -1.53 1.66 to -3.31 -1.18 3.32", "Hf from -2.03 -1.33 -0.01 to -2.29 -1.09 1.25"]}, "starting_structure": {"about": "36 atoms at and beneath the first contact, relaxed in r²SCAN. All places are in Cartesian Å, with x and y from the aim, and z from the host's top. The line of flight crosses x = y = 0 at z = 4.13.", "cell": [[6.925, 11.033, 0.0], [-16.815, 11.033, 0.0], [0.0, 0.0, 25.3]], "r²SCAN_gap_on_these_k-points_eV": 3.57, "atoms": ["Cl 3.11 -1.11 2.14", "Cl -2.49 2.56 2.14", "Cl 2.32 2.15 1.66", "Cl -3.96 -1.53 1.66", "Cl -0.36 -2.60 1.45", "Cl -0.30 0.37 1.11", "O 2.76 -3.15 0.00", "Hf -2.03 -1.33 -0.01", "O -2.83 0.52 -0.01", "Hf 4.23 2.35 -0.02", "Hf 3.80 -1.41 -0.15", "Hf -1.79 2.27 -0.16", "O 3.43 0.52 -0.34", "O -2.84 -3.15 -0.34", "O -2.18 4.20 -0.35", "Hf 1.45 0.93 -0.59", "O 0.19 2.64 -0.64", "O -0.48 -4.72 -0.63", "Hf 0.86 -3.10 -0.75", "Hf -4.74 0.58 -0.75", "Hf 1.52 4.26 -0.76", "O 1.70 -1.11 -1.00", "O -3.91 2.57 -1.00", "O 2.57 2.49 -1.42", "O -3.70 -1.18 -1.42", "O -0.81 -1.85 -1.53", "O -1.78 1.75 -2.28", "O 0.94 0.80 -2.64", "O 1.06 -2.96 -2.88", "Hf 2.14 -1.04 -3.18", "O 3.37 0.59 -3.35", "Hf 2.23 2.37 -3.51", "Hf -0.96 -2.46 -3.56", "O -2.10 -0.70 -3.74", "Hf -0.86 0.93 -3.89", "O 0.34 -0.91 -4.43"]}, "run_times": ["r²SCAN relaxation in VASP, 2 runs (240 atoms): 2,219 to 4,920 s each on 32 vCPUs (AMD EPYC).", "single points of a free atom or molecule in VASP, in several spin states (r²SCAN) (1 atoms): 32 s on 16 vCPUs (AMD EPYC).", "a leg of a r²SCAN trajectory in VASP, 10 runs (241 atoms): 1,128 to 8,498 s each on 32 vCPUs (AMD EPYC, Intel Xeon).", "r²SCAN relaxation in VASP, after an impact, 2 runs (240 atoms): 5,908 to 14,922 s each on 32 vCPUs (AMD EPYC).", "single points in VASP (r²SCAN, r²SCAN+rVV10, PBEsol, RPBE), 3 runs (240 to 241 atoms): 1,848 to 2,102 s each on 32 vCPUs (AMD EPYC).", "single points of a free atom or molecule in VASP, in several spin states (r²SCAN, r²SCAN+rVV10, PBEsol, RPBE) (1 atoms): 54 s on 16 vCPUs (AMD EPYC).", "r²SCAN single point in VASP, with Bader's charges by critic2 (240 atoms): 715 s on 32 vCPUs (AMD EPYC)."]}